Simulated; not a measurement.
{"material": "amorphous Ge₃₅Sb₂₀Te₄₅", "family": "chalcogenide glasses", "design": {"Ge": 35, "As": 0, "Sb": 20, "Si": 0, "Ga": 0, "chalcogens": {"Te": 100}}, "nominal_atomic_percent": {"Ge": 35, "Sb": 20, "Te": 45.0}, "method": "One small cell of this glass, which a learned potential quenched from the melt. r²SCAN-D3 in the DFT code relaxed the atoms without spin, in a cell whose volume the potential had set, and HSE06 was run on the result. A gap lies between a cell's highest filled and lowest empty levels at Γ. The gap without tail states leaves about four orbitals per hundred atoms out of each band. The formation energy is from the elements' crystals, with no correction. The quench is many orders of magnitude faster than any real melt's, and the glass has no hydrogen or pores, so a deposited film may be denser or lighter. This composition may crystallise or unmix when it is really melted. In tests r²SCAN-D3 lowered the potential's resting cells by 20 to 75 meV/atom, so the potential's structures are approximate.", "check_against_measurements": "None of these values has been checked against measurements.", "atoms_in_the_cell": {"Ge": 28, "Sb": 16, "Te": 36}, "shows_crystalline_order": false, "formation_energy_ev_per_atom": 0.069, "r2scan_gap_ev": 0.37, "r2scan_gap_without_tail_states_ev": 0.948, "hse06_gap_ev": 0.541, "hse06_gap_without_tail_states_ev": 1.205, "relaxation": {"converged": true, "steps": 20, "energy_change_ev": -2.856, "largest_force_left_ev_per_angstrom": 0.045}, "structure_from_the_learned_potential": {"cubic_cell_side_angstrom": 13.62, "positions_angstrom": {"Ge": [[9.105, 0.732, 13.308], [2.24, 8.793, 1.832], [9.33, 11.825, 10.585], [0.729, 10.92, 4.512], [11.591, 6.356, 11.938], [3.458, 2.481, 12.308], [10.033, 7.593, 3.955], [7.182, 2.509, 9.405], [1.205, 4.934, 10.269], [4.631, 10.547, 4.666], [8.881, 5.728, 5.058], [8.389, 3.894, 2.017], [11.254, 4.685, 8.51], [12.171, 12.34, 0.119], [6.741, 5.409, 3.793], [11.003, 9.747, 7.263], [4.183, 4.297, 0.307], [8.602, 12.913, 8.484], [8.81, 8.209, 0.011], [7.889, 11.952, 12.639], [7.467, 2.149, 11.955], [3.529, 6.808, 0.846], [12.34, 2.726, 12.15], [2.167, 1.391, 8.847], [1.07, 2.794, 1.587], [12.926, 5.005, 5.921], [6.538, 4.766, 8.169], [5.194, 0.436, 1.683]], "Sb": [[2.148, 8.705, 7.699], [5.516, 7.618, 11.439], [2.224, 12.842, 3.349], [2.798, 5.588, 4.296], [3.361, 11.347, 7.665], [2.76, 11.265, 0.91], [8.801, 11.316, 6.171], [8.326, 9.671, 3.666], [13.274, 8.483, 1.127], [10.945, 9.718, 10.087], [0.048, 2.006, 5.505], [8.395, 1.68, 5.429], [6.375, 13.072, 5.675], [12.096, 0.15, 7.095], [5.927, 10.124, 8.431], [13.431, 0.729, 2.9]], "Te": [[1.312, 1.059, 12.96], [5.439, 11.221, 1.993], [12.312, 10.461, 2.923], [2.326, 8.725, 4.553], [10.472, 3.702, 4.543], [9.553, 1.842, 8.237], [11.204, 13.533, 11.359], [8.844, 6.212, 7.65], [6.84, 4.384, 13.296], [6.057, 0.099, 8.472], [10.268, 6.476, 1.492], [3.691, 2.929, 2.542], [5.898, 3.737, 5.724], [9.715, 10.713, 0.558], [2.755, 7.411, 12.005], [0.236, 4.916, 12.926], [10.206, 4.177, 11.053], [10.865, 2.418, 0.885], [3.859, 3.245, 9.818], [0.005, 10.354, 12.622], [6.296, 8.37, 5.056], [5.319, 0.558, 12.517], [0.217, 5.238, 3.253], [8.946, 7.894, 10.946], [12.834, 6.783, 9.473], [4.732, 7.482, 8.332], [5.471, 10.437, 11.196], [10.475, 13.144, 4.784], [7.727, 1.126, 2.272], [13.393, 11.12, 7.01], [6.11, 7.838, 0.751], [1.874, 5.367, 6.958], [13.471, 2.659, 9.281], [2.626, 1.144, 6.252], [2.273, 12.653, 9.97], [12.076, 7.76, 5.63]]}}, "structure_relaxed_by_dft": {"cubic_cell_side_angstrom": 13.62, "positions_angstrom": {"Ge": [[9.287, 0.73, 12.953], [2.174, 8.912, 1.843], [9.406, 11.81, 10.689], [0.76, 11.097, 4.559], [11.614, 6.265, 11.775], [3.643, 2.022, 12.531], [9.958, 7.689, 3.946], [6.568, 2.614, 9.415], [1.293, 5.076, 10.109], [4.725, 10.555, 4.558], [8.959, 5.678, 4.93], [8.062, 3.126, 2.166], [11.244, 4.818, 8.333], [12.187, 12.314, 0.324], [6.831, 5.067, 3.701], [10.943, 10.052, 7.014], [4.189, 4.076, 0.224], [8.563, 13.025, 8.636], [8.594, 8.27, 0.014], [8.029, 12.056, 12.898], [7.368, 1.931, 11.79], [3.052, 6.797, 0.765], [12.726, 2.679, 12.139], [2.09, 1.301, 9.116], [1.083, 2.958, 1.69], [13.504, 4.987, 6.149], [6.464, 5.093, 8.221], [4.986, 0.202, 1.566]], "Sb": [[2.475, 8.007, 8.189], [5.497, 7.347, 11.137], [2.19, 13.055, 3.421], [3.309, 5.799, 3.366], [3.016, 11.11, 7.915], [2.542, 11.446, 0.94], [8.434, 11.652, 6.226], [8.54, 9.994, 3.623], [13.17, 8.548, 1.35], [10.976, 9.749, 9.917], [0.004, 2.079, 5.77], [8.357, 1.973, 5.544], [6.259, 13.6, 5.635], [11.944, 0.216, 7.308], [5.867, 10.524, 8.353], [13.4, 0.918, 3.139]], "Te": [[1.31, 0.981, 13.009], [5.311, 11.112, 1.896], [12.26, 10.652, 3.058], [2.352, 8.965, 4.539], [10.895, 4.025, 4.452], [9.301, 1.959, 8.251], [11.309, 13.551, 11.388], [8.827, 6.291, 7.54], [6.886, 3.973, 13.412], [5.927, 0.017, 8.65], [10.115, 6.587, 1.482], [3.788, 3.032, 2.688], [5.889, 3.732, 5.919], [9.877, 10.69, 0.596], [2.614, 7.526, 11.053], [0.392, 4.918, 12.903], [10.357, 4.045, 10.879], [10.397, 2.452, 1.016], [3.795, 3.157, 10.155], [0.012, 10.372, 12.811], [6.353, 8.365, 4.245], [5.465, 0.088, 12.365], [0.469, 5.346, 3.466], [9.221, 7.753, 10.9], [12.821, 6.845, 9.336], [5.26, 7.7, 7.705], [5.867, 10.12, 11.151], [10.427, 13.336, 4.918], [7.423, 0.511, 2.551], [13.45, 11.312, 7.059], [5.593, 7.681, 0.395], [2.404, 5.099, 7.348], [13.401, 2.579, 9.429], [2.54, 1.072, 6.515], [2.223, 12.474, 10.179], [11.967, 7.9, 5.732]]}}, "run_times": ["a learned potential's quench at 0.5 K/ps in LAMMPS, 4 melts to a run, 4 runs (400 atoms): 4,884 to 4,921 s each on 4 vCPUs (AMD EPYC).", "a learned potential's quench of 6 small cells in LAMMPS (80 atoms): 160 s on 4 vCPUs (Intel Xeon).", "r²SCAN-D3 relaxation, 6 runs (80 atoms): 143 to 391 s each on 16 vCPUs (AMD EPYC, Intel Xeon).", "r²SCAN-D3 single point, 6 runs (80 atoms): 10 to 21 s each on 16 vCPUs (AMD EPYC, Intel Xeon).", "HSE06 single point, 6 runs (80 atoms): 31 to 45 s each on 16 vCPUs (AMD EPYC, Intel Xeon)."]}